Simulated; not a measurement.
{"series": "incorporation of an adatom, as the face changes (dopant: Be; its sublattice: cation sites; crystal: InN; cover: none)", "what_changes": "the face", "about": "These values are gathered from the members' own records, and the series may have further members that aren't given here. A pair of members is compared in the methods that have both. The methods disagree on it if two put it in opposite orders, each by more than any stated margin, and it's otherwise too close to tell if one is within that margin. Signs are counted likewise. A percentage is null where the mean size is within the margin. Agreement between methods doesn't show that they're right.", "quantities": [{"quantity": "the incorporation energy, in eV", "methods_and_checks": ["Plane-wave PAW DFT on slabs in the DFT code, with no zero-point terms. A learned potential proposed the structures, r²SCAN+rVV10 converged them, and any other method is a single point on those. This sort of energy hasn't been checked against measurements. RPBE has no dispersion term, so can put a state that dispersion binds, as it does a large adsorbed molecule, far too high. The methods' agreement is therefore also counted without it."], "members": [{"member": "(10-10)", "note": "Its own record lists a doubt. The program warned of one of its states in HSE06-D3(BJ).", "r²SCAN+rVV10": -1.5, "HSE06-D3(BJ)": -1.79, "rev-vdW-DF2": -1.58, "RPBE": -1.77}, {"member": "(11-20)", "r²SCAN+rVV10": -2.24, "HSE06-D3(BJ)": -2.34, "rev-vdW-DF2": -2.39, "RPBE": -2.46}], "agreement": {"margin": 0.03, "all methods but RPBE": {"on_each_member's_sign": {"agree": 2, "disagree": 0}, "on_each_pair's_order": {"agree": 1, "disagree": 0}}, "all methods": {"on_each_member's_sign": {"agree": 2, "disagree": 0}, "on_each_pair's_order": {"agree": 1, "disagree": 0}}, "HSE06-D3(BJ) against r²SCAN+rVV10": {"on_each_member's_sign": {"agree": 2, "disagree": 0}, "on_each_pair's_order": {"agree": 1, "disagree": 0}, "mean_difference": -0.195, "mean_absolute_difference_as_percent_of_the_mean_size": 10.4, "mean_absolute_difference_in_changes_between_members_as_percent_of_their_mean_size": 25.7}, "rev-vdW-DF2 against r²SCAN+rVV10": {"on_each_member's_sign": {"agree": 2, "disagree": 0}, "on_each_pair's_order": {"agree": 1, "disagree": 0}, "mean_difference": -0.115, "mean_absolute_difference_as_percent_of_the_mean_size": 6.1, "mean_absolute_difference_in_changes_between_members_as_percent_of_their_mean_size": 9.5}, "RPBE against r²SCAN+rVV10": {"on_each_member's_sign": {"agree": 2, "disagree": 0}, "on_each_pair's_order": {"agree": 1, "disagree": 0}, "mean_difference": -0.245, "mean_absolute_difference_as_percent_of_the_mean_size": 13.1, "mean_absolute_difference_in_changes_between_members_as_percent_of_their_mean_size": 6.8}}}]}